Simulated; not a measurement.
{"formula": "SrNiC", "space_group": "P4/nmm", "property": "orbital make-up of the electronic states", "method": {"name": "r²SCAN+rVV10, with Löwdin's projections of the states", "program": "our DFT code", "known_error": "In our tests on 61 crystals, our DFT code and VASP agreed within 0.05 eV on a centre and 1 point on a share nine times in ten, but another choice of orbitals often changes a share by 10 to 60% of itself, and typically moves a centre by 0.1 eV, or by 0.3 for an early metal's d and 0.7 for a metal's p."}, "notes": ["Our DFT code projects the states on free atoms' orbitals, made orthogonal by Löwdin's method, and our own script averages over energy, so counts and shares are approximate.", "A shell's centre is the mean energy of the middle 80% of its filled states, over all its element's atoms, and its marks are the means around their 10% and 90% points. Its count includes its share of the bonds, so a formally empty shell has one too.", "Energies are from the Fermi level, and states are counted down to −12 eV, or −17 for C 2p. A shell may have gaps between its marks, so its centre is a mean and needn't be a level. Weight in a distant band can pull a mark far out, and the centre too.", "Densities of states are of both spins, and are converged to about 5%, except beside narrow peaks and in dips. Those at the Fermi level are averaged over about 0.1 eV, so beside a steep edge they take in its tail.", "The rest of the states lies in shells that aren't named, such as most elements' outer s, or in no orbital, as between the atoms. Most metals' empty p shells aren't projected on, so their neighbours' counts and shares take in part of that weight.", "The empty d shell of Sr is projected on for the shares, and not for the counts.", "The d shell of Sr is wide enough to take in part of the neighbours' states, so its weight at the Fermi level can be too high."], "values": {"filled_shells": {"Ni 3d": {"electrons_per_atom": 8.6, "centre_eV": -3.06, "lower_mark_eV": -5.3, "upper_mark_eV": -1.1}, "C 2p": {"electrons_per_atom": 3.7, "centre_eV": -4.12, "lower_mark_eV": -6.0, "upper_mark_eV": -0.9}}, "states_at_the_fermi_level_per_eV_per_atom": 0.45, "mean_states_per_eV_per_atom_in_ranges_from_the_fermi_level": {"−1.5 to 0 eV": 0.56, "−0.3 to 0 eV": 0.58, "0 to 0.3 eV": 0.43, "0 to 1.5 eV": 0.6}, "shares_at_the_fermi_level_percent": {"Ni 3d": 47, "C 2p": 24, "Sr 4d": 22, "the rest": 7}, "states_at_the_fermi_level_per_eV_per_atom_of_its_element": {"Sr 4d": 0.3, "Ni 3d": 0.63, "C 2p": 0.33}}, "structure": {"origin_choice": 2, "cell": {"a": 3.472, "c": 8.769}, "sites": [["Sr", "2c", 0.25, 0.25, 0.287], ["Ni", "2a", 0.75, 0.25, 0], ["C", "2c", 0.25, 0.25, 0.8905]], "relaxed_in": "r²SCAN+rVV10", "starting_structure": "a guess, made by putting other elements into a known structure and scaling its cell"}, "ground_state": {"method": "r²SCAN+rVV10", "program": "our DFT code", "energy_above_hull_meV_per_atom": 248, "magnetic_order": "none"}, "notes_on_the_results": {"notes": ["Within 1.5 eV of the Fermi level the density of states, per eV and atom and averaged over about 0.1 eV, is highest (0.96) at −0.40 eV. It stays above half of that from −0.83 to −0.08 eV. Within 1.5 eV of the Fermi level it is lowest (0.25) at −1.05 eV."]}, "run_times": {"this_property": ["Our DFT code, r²SCAN+rVV10 single point with density of states, 2 runs (6 atoms, 400 k-points, 2,888-point k-mesh for the density of states): 11 to 12 s each on 16 vCPUs (AMD EPYC).", "Of these, the runs added for the analysis of the shells (methods run: r²SCAN+rVV10) used 2.9 vCPU-minutes.", "Of these, the runs added for the analysis of the Fermi level (methods run: r²SCAN+rVV10) used 3.2 vCPU-minutes.", "A calculation may also rest on runs that weren't added for it."]}}